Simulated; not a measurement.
{"material": "Pnma Ba₃GeO(010) on I4/mmm CsAuCl₃(001)", "family": "junctions of semiconductors and insulators", "design": {"substrate": "CsAuCl3", "film": "Ba3GeO", "fit": 1}, "method": "Our DFT code. r²SCAN+rVV10 with PAW at 480 eV and a dipole correction, on two stoichiometric slabs that meet at one interface, in vacuum. A metal's slab is about 12 Å thick, and another's about 18 to 22 Å, or less in the densest crystals. The learned potential PET-MAD, with D3, thins the strained film, relaxes each slab's far face, and searches the placings of a few stored endings. It moves a magnetic metal, and some other magnets, only as a whole, and those thin as a usual metal does. For up to three pairs of endings, DFT then relaxes up to 6 Å on each side of the interface, with the rest of the film rigid, and the same atoms of each slab alone. The values are those of the pair with the highest work of separation less the cost of its two cuts, which is the potential's less what the bare slabs gain in DFT. Band edges are the unstrained bulk crystals' in HSE06, plus spin–orbit shifts from r²SCAN in VASP where an element is as heavy as Cu (in a magnet, only with Se, Br, Te or I). They are lined up by the atoms' potentials in each slab's middle, and followed to the interface along any field there. Where a metal's carriers enter r²SCAN's own bands, they are read just behind the relaxed atoms. The crystals were relaxed once beforehand in VASP's r²SCAN+rVV10, and PET-MAD ranked their faces.", "check_against_measurements": {"summary": "The valence offsets were compared with published measurements on 103 pairs, whatever face was measured, and the conduction offsets on 40, many of them derived from measured gaps. They were 0.91 and 0.93 eV off (root mean square). Half of the valence offsets were within 0.38 eV, but 19 missed by over 1 eV, and the worst by 3.9 eV. Sorted afterwards, those with a face that is said to be made neutral by a partly filled plane, or with a warning of a field, did no better than predicting no change, and those with a gap of over 6 eV were about 1.2 eV off. The work and the dipole are unchecked. About a fifth of the library was added after this comparison: most of its magnets, ordered alloys and semimetals, every crystal of over 24 atoms, and those with Pr, Nd or a noble gas.", "properties": {"valence offset": {"bar": "missed, with a mean error in a change of 0.92 eV, against a bar of 0.35 and 1.76 for predicting no change", "least_change_taken_as_resolved": "0.95 eV"}, "conduction offset": {"bar": "missed, with a mean error in a change of 0.70 eV, against a bar of 0.35 and 1.42 for predicting no change", "least_change_taken_as_resolved": "0.95 eV"}}}, "known_limit": "Our DFT code often warns that a k-mesh, which is shifted off Γ, lacks the crystal's symmetry. For 107 bulk crystals with that warning, the HSE06 gaps were within 0.1 eV of VASP's. Its effect on the slabs is untested.", "no_result": "In the learned potential PET-MAD the two crystals' atoms mix at once, so the search found no abrupt interface.", "run_times": ["HSE06 band edges of a bulk crystal in our DFT code (20 atoms): 7 s on 60 vCPUs (AMD EPYC).", "r²SCAN+rVV10 potentials and edges of a bulk crystal in our DFT code, 2 runs (10 to 20 atoms): 8 to 20 s each on 16 vCPUs (AMD EPYC, Intel Xeon).", "HSE06 band edges of a bulk crystal in our DFT code (10 atoms): 12 s on 16 vCPUs (AMD EPYC)."]}